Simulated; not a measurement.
{"film": "amorphous Ga–Zn oxide (Ga:Zn = 1:5)", "defect": "an oxygen vacancy", "series": "Oxygen vacancies in amorphous Ga–Zn oxide (Ga:Zn = 1:5), from site to site", "method": "Plane-wave PAW DFT in our DFT code, at the one k-point (¼, ¼, ¼) and at the film's own fixed lattice. r²SCAN found the structures, with the middle of a smooth cutoff at 330 eV in the searches and then at 540 eV. HSE06, DD-PBE0 and HISS are single points at those structures, at 510 eV. DD-PBE0 has 1/ε∞ = 0.288 of exact exchange, by the film's calculated ε∞, and HISS is a double range-separated hybrid. An even number of electrons was relaxed without spin, and then tested for a lower magnetic state in r²SCAN, but in the hybrids only at saddles with a narrow gap. \"HSE06, relaxed\" is no single point, but has each structure converged again in HSE06. At each charge DFT relaxed starting structures about the site, and for a full shell that stayed there a learned potential proposed more. The lowest form at the site was taken, which needn't be the lowest in the cell. Where hops were searched, it then settled, step by step, into any lower minimum that it reaches with its electrons kept, either over less than 0.2 eV or, if that minimum is no hop away, by a way no higher than its lowest hop. Values are for the settled form unless they say otherwise. A vacancy lies at that O site of the perfect film which is left over when all O are matched to those by the least movement, so it can move while trapped electrons stay on some of the same metals. An ionised one often settles at another site, and its main level then includes that move. Annealing, which wasn't done, would let an ionised one find lower sites and the glass close up further about it, and so raise its levels. A hop moves an O or H by over 1.5 Å to another site, or changes what an H is bonded to. It keeps any trapped electrons at every minimum and saddle on its way, and in r²SCAN has a barrier back of at least 0.15 eV. Its barrier is r²SCAN's highest saddle over the start, with no zero-point energy or correction for images. Where it has several, those within 0.1 eV of that one were tested too, and some lower ones, as where its prefactor is large. Its rate adds the waiting time over any of them that lengthens the wait by a quarter or more in some method. An untested one may still be the slowest. A rate is along that one way, and counts no time in any minimum but the start. A hop's end may fall further. A single hop may be undone, so these aren't the activation energies of diffusion. Climbing-image nudged elastic bands (NEBs) ran towards the likeliest neighbouring minima. A saddle was sought at each hump, and any that converged was relaxed down both sides, until saddles, or NEBs with no hump, joined the two ends, or a few rounds had run. The lowest hops found are given, with each sort of end in turn. Rates are from harmonic transition-state theory with quantum modes and no thermal expansion, times Skodje and Truhlar's tunnelling factor for a parabolic barrier. A prefactor is one saddle's rate divided by exp(−barrier/kT), so it includes the zero-point energy, which the barrier leaves out. Every method's rate has r²SCAN's prefactor, in which any other mode within 15 cm⁻¹ of zero counts as 15. The modes are the whole cell's, at the lower cutoff. Structures and charges are r²SCAN's. In, Ga and Zn count as bonded to O within 2.65, 2.35 and 2.5 Å, and to H within 2.45, 2.2 and 2.25. A bond to O is broken or made if it passes that by 0.15 Å on both sides. Coordinates are in Å from the O, the vacant site, the H or the middle of two H.", "film's_making": "The film is modelled by 7 cubic, periodic and stoichiometric cells of 150 atoms, with no surface and no hydrogen of their own. A learned potential cooled each from a melt, at 30 K/ps from 1,900 to 700 K, at no pressure. Most compositions were cooled more slowly, but those like this one then tend to crystallise. 1 more of this film's cells was dropped for beginning to crystallise. r²SCAN relaxed the cells to zero pressure, though a cube keeps a shear stress of about 1 GPa, and aged them: it put a vacancy (neutral, and +2) or a proton at each O, or a hydride beside each metal atom, relaxed, undid that and relaxed again, and kept any form that was over 0.04 eV lower with no O–O or metal–metal bond. A wider search can still find lower ones. A sputtered or ALD film isn't made so, and its structure may differ.", "known_errors": "At 34 sites r²SCAN's search was repeated with twice the effort and another seed. Of their 50 lowest barriers, 37 stayed within 0.05 eV. The rest moved by a median of 24%, and three several-fold, mostly as the defect began in another form. At the full cutoff and with opposite finite differences, 12 hops' r²SCAN prefactors moved by 0.08 of a decade (root mean square; 20%), but the harmonic approximation itself wasn't tested. Converged again in cells eight times as large, in r²SCAN at the lower cutoff, 61 barriers moved by 0.10 eV (root mean square; 12% of their mean), and most where the defect rearranges the film widely. Nine more had saddles whose filled level lay over r²SCAN's conduction edge or within 0.3 eV of it, and at least four of those ionised. Even with their electrons kept at the defect, the nine fell by 25% on average (17% in HSE06 at those structures), and two by over 75%. At the same structures, 31 r²SCAN barriers differed in VASP by 0.05 eV (root mean square; 6%). Against the RPA at the same structures, 36 barriers of defects with H were on average 12% lower in r²SCAN, and 7 to 8% in HSE06 and DD-PBE0, while HISS's scattered by 12%. For 24 of bare vacancies, the root mean square difference was 5% in HSE06 and DD-PBE0, 10% in r²SCAN and 14% in HISS. ", "lab_check": "We found no measured barrier or rate that is known to be this defect's, so these values are unchecked. Models of films' anneals and transistors' drift that were built on like calculations have missed their tests against measurements.", "cell": {"atoms": "Ga12 Zn60 O78", "side_Å": 12.29, "film's_density_g/cm³": 5.27}, "site": "cell 7, site 147 (Zn4), an O that was chosen at random, apart from its cell's others", "charges": [{"charge": "+2", "start": {"vacant_O_site_in_the_perfect_film": {"its_metals_(and_how_many_O_each_has)": "Zn at 1.96 Å (4 O), Zn at 2.00 Å (4 O), Zn at 2.02 Å (4 O), Zn at 2.03 Å (4 O)", "Bader_charge_e": -1.28, "electron's_potential_energy_over_the_mean_at_O_eV": -0.12}}, "search": "12 relaxations at neighbouring places, 25 NEBs and 27 saddles", "hops": [{"hop": "the vacancy moves", "saddles_on_the_way": 1, "film's_change": {"furthest_move": "O by 2.42 Å", "move_over_0.5_Å": "1 O and 5 Zn", "bonds_broken": "3 Zn–O", "bonds_made": "4 Zn–O"}, "saddle": {"its_unstable_mode_moves_most": "O", "moving_O's_metals": "Zn at 1.86 Å (4 O), Zn at 2.01 Å (4 O), Zn at 2.09 Å (4 O)", "atoms_within_3.5_Å_of_the_moving_O_xyz": "O 0.00 0.00 0.00; Zn -0.02 -0.14 -1.85; Zn -1.57 -1.05 0.71; Zn 1.60 1.31 0.36; Zn -0.58 1.27 2.42; O -1.44 -0.42 2.57; O 2.71 -0.10 1.29; Zn 2.03 -1.88 1.17; O 1.17 2.02 2.19; O -1.82 0.49 -2.60; O 1.28 0.35 -3.19; O 0.62 -2.69 2.11; Zn -1.90 2.90 -0.25; O -2.03 2.37 1.55"}, "end": {"metals_about_the_emptied_site": "Zn4"}, "end_over_the_start_eV": {"r²SCAN": -0.34, "HSE06": -0.33, "DD-PBE0": -0.32, "HISS": -0.31, "HSE06, relaxed": -0.33}, "barrier_eV": {"r²SCAN": 0.39, "HSE06": 0.42, "DD-PBE0": 0.42, "HISS": 0.42, "HSE06, relaxed": 0.42}, "barrier's_range_across_methods": {"eV": 0.03, "percent_of_their_mean": 8}, "notes": ["It has no rates, as the start or the saddle has another imaginary mode, or the saddle none."]}, {"hop": "the vacancy moves", "saddles_on_the_way": 2, "film's_change": {"furthest_move": "O by 3.44 Å", "move_over_0.5_Å": "13 O and 14 Zn", "bonds_broken": "1 Ga–O and 16 Zn–O", "bonds_made": "15 Zn–O"}, "saddle": {"its_unstable_mode_moves_most": "Zn", "moving_O's_metals": "Zn at 1.88 Å (4 O), Zn at 1.91 Å (4 O), Zn at 2.11 Å (5 O)", "atoms_within_3.5_Å_of_the_moving_O_xyz": "O 0.00 0.00 0.00; Zn -1.52 -0.86 -0.67; Zn 0.42 -1.14 1.47; Zn 1.22 0.81 -1.52; O 1.55 2.09 0.10; Zn -0.18 2.45 0.87; Zn 2.67 0.70 0.98; Zn 2.05 -1.86 -0.97; O 1.43 -0.84 -2.48; O 1.87 -0.20 2.50; O 1.44 -2.72 0.72; O -2.97 -0.80 0.81; O -2.70 0.50 -1.61; O -1.40 -2.73 -1.07; Zn -3.04 1.13 0.56; O 0.00 1.90 -2.69; O -0.89 -1.47 2.84; O -0.40 2.06 2.74", "imaginary_wavenumber_cm⁻¹": 86}, "end": {"metals_about_the_emptied_site": "Zn4"}, "end_over_the_start_eV": {"r²SCAN": -1.85, "HSE06": -1.87, "DD-PBE0": -1.85, "HISS": -1.89, "HSE06, relaxed": -1.86}, "barrier_eV": {"r²SCAN": 0.49, "HSE06": 0.56, "DD-PBE0": 0.55, "HISS": 0.47, "HSE06, relaxed": 0.56}, "barrier's_range_across_methods": {"eV": 0.08, "percent_of_their_mean": 16}, "zero-point_change_eV": 0.02, "rates": {"100 °C": {"prefactor_THz": 12.0, "log10_of_the_rate_per_second": {"r²SCAN": 6.5, "HSE06": 5.5, "DD-PBE0": 5.6, "HISS": 6.7, "HSE06, relaxed": 5.5}, "range_in_decades": 1.1}, "250 °C": {"prefactor_THz": 15.0, "log10_of_the_rate_per_second": {"r²SCAN": 8.5, "HSE06": 7.8, "DD-PBE0": 7.8, "HISS": 8.6, "HSE06, relaxed": 7.8}, "range_in_decades": 0.8}, "400 °C": {"prefactor_THz": 17.0, "log10_of_the_rate_per_second": {"r²SCAN": 9.6, "HSE06": 9.0, "DD-PBE0": 9.1, "HISS": 9.7, "HSE06, relaxed": 9.1}, "range_in_decades": 0.6}}}, {"hop": "the vacancy moves", "saddles_on_the_way": 3, "film's_change": {"furthest_move": "O by 2.78 Å", "move_over_0.5_Å": "6 O and 10 Zn", "bonds_broken": "11 Zn–O", "bonds_made": "10 Zn–O"}, "saddle": {"its_unstable_mode_moves_most": "O", "moving_O's_metals": "Zn at 1.97 Å (4 O), Zn at 2.04 Å (4 O), Zn at 2.08 Å (5 O), Zn at 2.38 Å (4 O)", "atoms_within_3.5_Å_of_the_moving_O_xyz": "O 0.00 0.00 0.00; Zn -1.42 0.92 1.02; Zn 1.04 -0.39 -1.71; Zn 0.16 -1.58 1.35; Zn 2.02 0.78 0.98; O 1.24 -0.24 2.35; Zn -1.65 -1.70 -1.28; O 0.13 -2.13 -1.81; O -0.66 2.11 2.41; O 0.27 0.44 -3.32; O -3.07 1.59 0.22; O -0.09 -3.40 0.66", "imaginary_wavenumber_cm⁻¹": 129}, "end": {"metals_about_the_emptied_site": "Zn4"}, "end_over_the_start_eV": {"r²SCAN": -0.16, "HSE06": -0.17, "DD-PBE0": -0.15, "HISS": -0.13, "HSE06, relaxed": -0.17}, "barrier_eV": {"r²SCAN": 0.65, "HSE06": 0.71, "DD-PBE0": 0.74, "HISS": 0.77, "HSE06, relaxed": 0.7}, "barrier's_range_across_methods": {"eV": 0.12, "percent_of_their_mean": 16}, "zero-point_change_eV": -0.03, "rates": {"100 °C": {"prefactor_THz": 68.0, "log10_of_the_rate_per_second": {"r²SCAN": 5.0, "HSE06": 4.3, "DD-PBE0": 3.8, "HISS": 3.4, "HSE06, relaxed": 4.4}, "range_in_decades": 1.6}, "250 °C": {"prefactor_THz": 66.0, "log10_of_the_rate_per_second": {"r²SCAN": 7.5, "HSE06": 7.0, "DD-PBE0": 6.7, "HISS": 6.4, "HSE06, relaxed": 7.1}, "range_in_decades": 1.1}, "400 °C": {"prefactor_THz": 65.0, "log10_of_the_rate_per_second": {"r²SCAN": 8.9, "HSE06": 8.5, "DD-PBE0": 8.3, "HISS": 8.0, "HSE06, relaxed": 8.6}, "range_in_decades": 0.9}}}]}, {"charge": "0", "start": {"vacant_O_site_in_the_perfect_film": {"its_metals_(and_how_many_O_each_has)": "Zn at 1.96 Å (4 O), Zn at 2.00 Å (4 O), Zn at 2.02 Å (4 O), Zn at 2.03 Å (4 O)", "Bader_charge_e": -1.28, "electron's_potential_energy_over_the_mean_at_O_eV": -0.12}, "trapped_electrons": {"of_the_highest_filled_level": "Zn with 3 O has 15% (and gains 0.45 e), Zn with 3 O has 15% (and gains 0.42 e), Zn with 3 O has 12% (and gains 0.32 e)", "closest_of_those_metals": "Zn–Zn at 2.54 Å, against 3.04 in the perfect film"}}, "search": "13 relaxations at neighbouring places, 33 NEBs and 31 saddles", "ionising": "It can give electrons to the conduction band. In r²SCAN the lowest such way found has its top 1.31 eV over the start. That is only an upper bound, and has no rate, since the band lies well over its true edge at this k-point. That way is lower than any hop that was found at this charge, so in r²SCAN it would probably ionise first.", "hops": [{"hop": "the vacancy moves", "saddles_on_the_way": 1, "film's_change": {"furthest_move": "O by 2.78 Å", "move_over_0.5_Å": "8 O and 10 Zn", "bonds_broken": "10 Zn–O", "bonds_made": "12 Zn–O"}, "saddle": {"its_unstable_mode_moves_most": "O", "moving_O's_metals": "Zn at 1.86 Å (3 O), Zn at 1.96 Å (4 O), Zn at 1.98 Å (4 O)", "atoms_within_3.5_Å_of_the_moving_O_xyz": "O 0.00 0.00 0.00; Zn 0.18 -1.79 0.49; Zn 0.36 1.93 0.10; Zn -1.17 0.19 -1.59; O -1.24 2.16 -1.12; O 0.08 2.03 2.07; O 2.11 -2.19 0.27; Zn -1.74 1.27 2.21; Zn -2.87 -1.28 0.33; O 0.03 0.26 -3.21; O 1.65 2.53 -1.23; Zn 3.17 -0.78 0.68; Zn -0.76 -2.60 -1.97; O -2.61 -0.45 2.13; O -0.68 -2.76 1.92; Zn 1.36 0.95 3.07", "imaginary_wavenumber_cm⁻¹": 57}, "end": {"trapped_electrons": {"of_the_highest_filled_level": "Zn with 3 O has 17% (and gains 0.51 e), Zn with 3 O has 16% (and gains 0.44 e), Zn with 3 O has 10% (and gains 0.24 e)", "closest_of_those_metals": "Zn–Zn at 2.41 Å, against 3.03 in the perfect film"}, "metals_about_the_emptied_site": "Zn4"}, "end_over_the_start_eV": {"r²SCAN": -0.12, "HSE06": -0.12, "DD-PBE0": -0.09, "HISS": 0.03, "HSE06, relaxed": -0.13}, "barrier_eV": {"r²SCAN": 2.13, "HSE06": 2.33, "DD-PBE0": 2.45, "HISS": 2.79, "HSE06, relaxed": 2.31}, "barrier's_range_across_methods": {"eV": 0.66, "percent_of_their_mean": 27}, "zero-point_change_eV": -0.09, "rates": {"100 °C": {"prefactor_THz": 5100.0, "log10_of_the_rate_per_second": {"HSE06": -15.8, "DD-PBE0": -17.4, "HISS": -22.0, "HSE06, relaxed": -15.4}, "range_in_decades": 6.5}, "250 °C": {"prefactor_THz": 3700.0, "log10_of_the_rate_per_second": {"HSE06": -6.9, "DD-PBE0": -8.0, "HISS": -11.3, "HSE06, relaxed": -6.6}, "range_in_decades": 4.7}, "400 °C": {"prefactor_THz": 3200.0, "log10_of_the_rate_per_second": {"HSE06": -2.0, "DD-PBE0": -2.8, "HISS": -5.4, "HSE06, relaxed": -1.7}, "range_in_decades": 3.6}}, "notes": ["At the saddle, in r²SCAN, the highest filled level lies over the conduction edge or within 0.3 eV of it, so in a larger cell the band may take its electrons.", "Its prefactor is unusually large, as the modes are much softer at the saddle. The harmonic rate may be too high."]}], "notes": ["Its first way out only rearranged the O about it, while its electrons stayed on the same two metals. The search went on past such minima, and counted them as its own site."]}], "note_on_the_runs": "A run of rough relaxations has up to four, with the time of all and the steps of the longest.", "run_times": ["rough r²SCAN relaxations of a search, in our DFT code, 7 runs (149 atoms): 58 to 585 s each on 4 vCPUs (AMD EPYC, Intel Xeon).", "rough r²SCAN bands, with their saddles and descents, in our DFT code, 56 runs (149 atoms): 131 to 3,649 s each on 4 vCPUs (AMD EPYC, Intel Xeon).", "r²SCAN saddle search and single point, in our DFT code, 5 runs (149 atoms): 201 to 542 s each on 8 vCPUs (AMD EPYC, Intel Xeon).", "single points in HSE06, DD-PBE0, HISS, with the search for lower states, in our DFT code, 7 runs (149 atoms): 35 to 54 s each on one H100.", "HSE06 saddle search and single point, in our DFT code, 4 runs (149 atoms): 26 to 40 s each on one H100.", "r²SCAN relaxation and single point, in our DFT code, 4 runs (149 atoms): 167 to 207 s each on 8 vCPUs (AMD EPYC, Intel Xeon).", "HSE06 relaxation and single point, in our DFT code, 4 runs (149 atoms): 19 to 29 s each on one H100.", "the whole cell's rough r²SCAN force constants, by finite differences, in our DFT code, 6 runs (149 atoms): 130 to 139 s each on one H100.", "rough r²SCAN bands, with their saddles and descents, in our DFT code, 2 runs (149 atoms): 185 to 402 s each on 8 vCPUs (AMD EPYC).", "single points in HSE06, DD-PBE0, HISS, with the search for lower states, in our DFT code (149 atoms): 3,778 s on 16 vCPUs (Intel Xeon 6975P-C)."]}